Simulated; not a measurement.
{"formula": "Zr3NbAl2", "space_group": "P-3m1", "property": "Bader charges", "method": {"name": "r²SCAN, with Bader's analysis of the density", "program": "our DFT code", "known_error": "In our tests on over 100 crystals, our DFT code's and VASP's mean charges of an element differed by 0.01 e in the median, and by about 0.3 e at most, in perchlorates, where our DFT code's match a calculation with all the electrons."}, "notes": ["A Bader charge is not an oxidation state: in a salt it's usually smaller, and in an alloy it also counts how the atoms share the space.", "Our own script averages the atoms' charges, and gives any maximum of the density on a bond between two like atoms of a non-metal or metalloid to those atoms.", "Electrons between the atoms, as in an electride, count as an atom's unless the density has a maximum there."], "caution": "The crystal's structure or ground state is in some doubt; see the notes after the results.", "structure": {"cell": {"a": 4.86, "c": 5.769}, "sites": [["Zr", "1a", 0, 0, 0], ["Zr", "2d", "1/3", "2/3", 0.2709], ["Nb", "1b", 0, 0, 0.5], ["Al", "2d", "1/3", "2/3", 0.7604]], "relaxed_in": "r²SCAN", "starting_structure": "a guess, made by putting other elements into another crystal's structure, and relaxing or resizing it with learned potentials"}, "values": {"mean_charges_e": {"Zr": 0.86, "Nb": -0.35, "Al": -1.12}, "mean_basin_volumes_Å3": {"Zr": 17.4, "Nb": 21.9, "Al": 22.0}}, "ground_state": {"method": "r²SCAN", "program": "our DFT code", "energy_above_hull_meV_per_atom": 28, "magnetic_order": "antiferromagnetic"}, "notes_on_the_results": {"notes": ["The remaining notes are on the crystal's structure and ground state.", "Only some starts reach its moments, and DFT often gives such a metal moments that the real one lacks, so this one's may not be real."]}, "run_times": {"this_property": ["Our DFT code, r²SCAN single point with Bader charges (12 atoms, 500 k-points, spin-polarised): 28 s on 16 vCPUs (AMD EPYC)."]}}